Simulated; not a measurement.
{"formula": "NH4ReCl6", "space_group": "C2/c", "property": "magnetic ground state among collinear orders", "method": {"name": "r²SCAN+rVV10", "program": "dft", "known_error": "On oxides and halides that come out as metals without a U in our tests, it told rightly whether a magnet has a net moment or is an antiferromagnet in 25 of 44, and gave moments to 32 of 38 that have no magnetic order. Its competing phases and elements may have used any of our builds. Put on one zero, their energies agreed within 0.13 meV per atom in nine of ten, but about one magnetic run in fifty ended in another state."}, "notes": ["The moments are spins alone, and a site's is that within a sphere whose radius is about 0.4 of its atom's shortest bond. That holds only a third to three quarters of a 4d or 5d ion's spin.", "A label such as Cl3 counts that element's sites, in the structure's order.", "The values with spin–orbit coupling rest on a further run, with no atom moved and the spins started along c. All the others leave it out.", "The polarisation is averaged over about 0.1 eV.", "Without a U, r²SCAN+rVV10 can turn an insulating oxide or halide with moments into a metal.", "The magnetic orders were compared without spin–orbit coupling, which is strong on Re, and can change which is lowest.", "r²SCAN+rVV10 can give a metal moments that are too large, or that the real one lacks, and can choose the wrong order."], "caution": "Some of these results are doubtful; see the notes after them.", "structure": {"cell": {"a": 11.512, "b": 6.062, "c": 11.769, "beta": 100.63}, "sites": [["N", "4e", 0, 0.1007, 0.25], ["H", "8f", 0.0278, -0.0029, 0.8207], ["H", "8f", 0.0688, 0.1978, 0.2348], ["Re", "4c", 0.25, 0.25, 0], ["Cl", "8f", 0.0775, 0.397, 0.8958], ["Cl", "8f", 0.1475, 0.0635, 0.5348], ["Cl", "8f", 0.21, 0.4134, 0.1677]], "relaxed_in": "r²SCAN+rVV10", "starting_structure": "a guess, made by putting other elements into another crystal's structure, and relaxing or resizing it with learned potentials"}, "values": {"magnetic_order": "ferromagnetic", "kind_of_order_is_decided_in_this_method": false, "net_moment_μB_per_formula_unit": 2.0, "magnetisation_T": 0.12, "site_moments_μB": {"Re": 1.24, "Cl3": 0.04}, "spin_polarisation_at_fermi_level_percent": 100, "whole_band_gap_of_the_insulating_spin_eV": 2.22, "with_spin_orbit": {"sizes_of_spin_moments_μB": {"Re": 1.2}, "net_spin_moment_μB_per_formula_unit": 1.94}, "without_it_on_the_same_k_points": {"sizes_of_spin_moments_μB": {"Re": 1.24}, "net_spin_moment_μB_per_formula_unit": 2.0}, "list_of_orders": [{"order": "parallel spins", "energy_meV_per_magnetic_atom": 0}, {"order": "spins opposed in none of the Re–Re pairs at 6.06 Å, none at 6.51 Å, half at 6.62 Å and half at 7.43 Å", "energy_meV_per_magnetic_atom": 3.3}, {"order": "spins opposed in none of the Re–Re pairs at 6.06 Å, none at 6.51 Å, all at 6.62 Å and all at 7.43 Å", "energy_meV_per_magnetic_atom": 6.7}, {"order": "spins opposed in half of the Re–Re pairs at 6.06 Å, 1/4 at 6.51 Å, 1/4 at 6.62 Å and none at 7.43 Å", "energy_meV_per_magnetic_atom": 18.4}, {"order": "spins opposed in all of the Re–Re pairs at 6.06 Å, half at 6.51 Å, half at 6.62 Å and half at 7.43 Å", "energy_meV_per_magnetic_atom": 30}]}, "ground_state": {"method": "r²SCAN+rVV10", "program": "dft", "energy_above_hull_meV_per_atom": 1}, "notes_on_the_results": {"notes": ["By their coarse meshes of k-points, the list's energies can be several meV off.", "The magnetic order is undecided, since the lowest states are too close to rank with confidence. One of them has opposed spins and no net moment, and the values are for another.", "This is the lowest state found from 11 collinear starts. The list's distances and energies, per Re, are from rougher runs with fewer k-points, on the structure relaxed from parallel spins. With the two compared states relaxed and with the full k-points, the best other state of short period (spins opposed in none of the pairs at 6.06 Å, none at 6.51 Å, all at 6.62 Å and all at 7.43 Å) lies 5.9 meV per Re higher. An order that turns over less often, as with two layers up and two down, or unevenly, as with one spin in four, lies closer to parallel spins, at +3.3 meV per Re with the full k-points, but isn't counted as the best other state. The list leaves out further states, from +32 up.", "The ground state's Fermi level lies about 0.3 eV below a gap of about 0.7 eV, with 2 holes between them for every 24 atoms. It is a half-metal, with its gap in the minority spin."]}}